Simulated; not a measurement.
{"formula": "Ba9SrTi10O30", "space_group": "P4", "property": "cell", "units": {"volume": "Å³ per atom", "a": "Å", "c": "Å"}, "notes": ["A calculated cell leaves out zero-point and thermal expansion, unless its method names them.", "The real crystal has Ba and Sr at random. This is an ordered model of it, in a supercell of ten formula units.", "A method without structure_from relaxed the crystal itself. Its time sums all of its runs on this crystal, with any search of magnetic orders. A method with structure_from starts from that ground state, whose runs its time leaves out, and so does one with relaxed_again_from, which then relaxes the crystal by its own method. Runs on elements and free atoms, which many crystals share, are mostly left out too. Machines differ, so like runs' times can differ severalfold. K-points are counted before symmetry."], "calculated": {"the local density approximation": [{"method": "LDA", "program": "dft", "values": {"volume": 12.17, "a": 8.764, "c": 7.923}, "vCPU_hours": 1.8, "longest_run": "LDA relaxation (50 atoms, 3×3×3 k-mesh, 8 steps): 63 s on 16 vCPUs (AMD EPYC)"}], "GGAs": [{"method": "BLYP", "program": "dft", "caution": "Some of these results are doubtful; see the notes after them.", "values": {"volume": 14.42, "a": 8.827, "c": 9.256}, "vCPU_hours": 1.9, "longest_run": "BLYP relaxation (50 atoms, 3×3×3 k-mesh, 21 steps): 3.2 min on 16 vCPUs (AMD EPYC)", "notes_on_the_results": {"notes": ["Its relaxation moved far from the starting structure, so its bonding may differ from the real crystal's."]}}, {"method": "PBE", "program": "dft", "values": {"volume": 13.25, "a": 8.897, "c": 8.367}, "vCPU_hours": 1.6, "longest_run": "PBE relaxation (50 atoms, 3×3×3 k-mesh, 9 steps): 90 s on 16 vCPUs (AMD EPYC)"}, {"method": "PBEsol", "program": "dft", "values": {"volume": 12.57, "a": 8.83, "c": 8.06}, "vCPU_hours": 1.6, "longest_run": "PBEsol relaxation (50 atoms, 3×3×3 k-mesh, 8 steps): 91 s on 16 vCPUs (AMD EPYC)"}, {"method": "revPBE", "program": "dft", "values": {"volume": 13.79, "a": 8.9, "c": 8.702}, "vCPU_hours": 1.8, "longest_run": "revPBE relaxation (50 atoms, 3×3×3 k-mesh, 13 steps): 3.0 min on 16 vCPUs (Intel Xeon)"}, {"method": "RPBE", "program": "dft", "values": {"volume": 14.09, "a": 8.882, "c": 8.931}, "vCPU_hours": 1.7, "longest_run": "RPBE relaxation (50 atoms, 3×3×3 k-mesh, 16 steps): 2.4 min on 16 vCPUs (AMD EPYC)"}], "GGAs with dispersion forces": [{"method": "PBE+D3", "program": "dft", "values": {"volume": 12.83, "a": 8.871, "c": 8.151}, "vCPU_hours": 1.5, "longest_run": "PBE+D3 relaxation (50 atoms, 3×3×3 k-mesh, 6 steps): 85 s on 16 vCPUs (AMD EPYC)"}, {"method": "revPBE+D3", "program": "dft", "values": {"volume": 12.84, "a": 8.874, "c": 8.152}, "vCPU_hours": 1.3, "longest_run": "revPBE+D3 relaxation (50 atoms, 3×3×3 k-mesh, 7 steps): 59 s on 16 vCPUs (AMD EPYC)"}], "meta-GGAs": [{"method": "r²SCAN", "program": "dft", "values": {"volume": 12.87, "a": 8.867, "c": 8.185}, "vCPU_hours": 1.5, "longest_run": "r²SCAN relaxation (50 atoms, 3×3×3 k-mesh, 7 steps): 86 s on 16 vCPUs (AMD EPYC)"}, {"method": "r²SCAN+D3", "program": "dft", "values": {"volume": 12.7, "a": 8.852, "c": 8.105}, "vCPU_hours": 1.8, "longest_run": "r²SCAN+D3 relaxation (50 atoms, 3×3×3 k-mesh, 8 steps): 94 s on 16 vCPUs (AMD EPYC)"}, {"method": "r²SCAN+D4", "program": "dft", "values": {"volume": 12.77, "a": 8.855, "c": 8.142}, "vCPU_hours": 1.6, "longest_run": "r²SCAN+D4 relaxation (50 atoms, 3×3×3 k-mesh, 7 steps): 93 s on 16 vCPUs (AMD EPYC)"}, {"method": "r²SCAN+rVV10", "program": "dft", "values": {"volume": 12.7, "a": 8.856, "c": 8.094}, "vCPU_hours": 2.2, "longest_run": "r²SCAN+rVV10 relaxation (50 atoms, 3×3×3 k-mesh, 10 steps): 2.5 min on 16 vCPUs (AMD EPYC)"}], "hybrid functionals": [{"method": "B3LYP", "program": "dft", "values": {"volume": 13.52, "a": 8.837, "c": 8.655}, "vCPU_hours": 28, "longest_run": "B3LYP relaxation (50 atoms, 3×3×3 k-mesh, 11 steps): 46 min on 32 vCPUs (Intel Xeon)"}, {"method": "HSE06", "program": "dft", "values": {"volume": 12.8, "a": 8.822, "c": 8.221}, "vCPU_hours": 16, "longest_run": "HSE06 relaxation (50 atoms, 3×3×3 k-mesh, 7 steps): 14 min on 32 vCPUs (AMD EPYC)"}, {"method": "HSE06+D3", "program": "dft", "values": {"volume": 12.29, "a": 8.776, "c": 7.98}, "vCPU_hours": 15, "longest_run": "HSE06+D3 relaxation (50 atoms, 3×3×3 k-mesh, 8 steps): 16 min on 32 vCPUs (AMD EPYC)"}, {"method": "HSEsol", "program": "dft", "values": {"volume": 12.36, "a": 8.776, "c": 8.021}, "vCPU_hours": 14, "longest_run": "HSEsol relaxation (50 atoms, 3×3×3 k-mesh, 8 steps): 19 min on 32 vCPUs (AMD EPYC)"}, {"method": "PBE0", "program": "dft", "values": {"volume": 12.79, "a": 8.821, "c": 8.222}, "vCPU_hours": 19, "longest_run": "PBE0 relaxation (50 atoms, 3×3×3 k-mesh, 8 steps): 17 min on 32 vCPUs (AMD EPYC)"}, {"method": "r²SCAN0", "program": "dft", "values": {"volume": 12.62, "a": 8.811, "c": 8.13}, "vCPU_hours": 17, "longest_run": "r²SCAN0 relaxation (50 atoms, 3×3×3 k-mesh, 7 steps): 23 min on 32 vCPUs (AMD EPYC)"}, {"method": "r²SCANh", "program": "dft", "values": {"volume": 12.77, "a": 8.843, "c": 8.168}, "vCPU_hours": 14, "longest_run": "r²SCANh relaxation (50 atoms, 3×3×3 k-mesh, 6 steps): 19 min on 32 vCPUs (Intel Xeon)"}]}, "notes_on_the_results": {"notes": ["The starting structure is a guess, made by putting Sr on some of the Ba sites of a supercell of BaTiO3, with 50 atoms in the primitive cell."]}}